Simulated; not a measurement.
{"formula": "ScZrNi2Sb2", "space_group": "I-42d", "property": "plasma frequency and Fermi velocity", "method": {"name": "r²SCAN", "program": "The DFT code and BoltzTraP2 26.3.1", "known_error": "In our tests on 28 metals, its plasma frequencies missed the measured ones by 13% in the median and were mostly too high, most of all in the magnets Fe and FeSn, at 1.7 and 2.6 times the measured."}, "notes": ["BoltzTraP2 interpolated the bands from 625 irreducible k-points. The sums over the Fermi surface are at 300 K, without spin–orbit coupling. The plasma frequency is Drude's, unscreened. All electrons are taken to have one mean free path λ, which isn't calculated. Correlations that make electrons heavier are left out."], "structure": {"cell": {"a": 6.094, "c": 12.187}, "sites": [["Sc", "4a", 0, 0, 0], ["Zr", "4b", 0, 0, 0.5], ["Ni", "8d", 0.2551, 0.25, 0.125], ["Sb", "8c", 0, 0, 0.2475]], "relaxed_in": "r²SCAN", "starting_structure": "a guess, made by putting other elements into another crystal's structure, and relaxing or resizing it with learned potentials"}, "values": {"plasma_frequency_eV": 3.46, "rms_fermi_velocity_1e5_m_per_s": 4.59, "resistivity_times_mean_free_path_1e-16_ohm_m2": 19.2, "lowest_plasma_frequency_eV": 3.27, "highest_plasma_frequency_eV": 3.55, "resistivity_times_mean_free_path_along_best_axis_1e-16_ohm_m2": 18.6, "resistivity_times_mean_free_path_along_worst_axis_1e-16_ohm_m2": 20.6}, "ground_state": {"method": "r²SCAN", "program": "dft", "energy_above_hull_meV_per_atom": 4, "magnetic_order": "none"}, "notes_on_the_results": {"notes": ["The plasma frequency is 3.55 eV in the ab plane and 3.27 along c, with a root mean square of 3.46. On their own k-mesh, these sums have 0.41 states per eV and atom at the Fermi level.", "The resistivity times λ is 18.6 × 10⁻¹⁶ Ω m² in the ab plane and 20.6 along c, with a harmonic mean of 19.2."]}, "run_times": {"this_property": ["r²SCAN single point with band energies (12 atoms, 200 k-points, bands at 46 k-points): 33 s on 4 vCPUs (AMD EPYC).", "r²SCAN single point with band energies, 6 runs (12 atoms, 200 k-points): from 15 s (bands at 100 k-points) to 52 s (bands at 625 k-points) on 16 vCPUs (AMD EPYC), summing to 3.8 min.", "BoltzTraP2, band interpolation and Boltzmann transport, 4 runs (12 atoms, 4 bands): from 3 s (46 irreducible k-points) to 5 s (625 irreducible k-points) on 4 vCPUs (AMD EPYC), summing to 15 s.", "Together these used 64 vCPU-minutes."]}}